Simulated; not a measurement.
{"material": "amorphous Si₇₉Al₁₄La₇ oxide", "family": "silicate, aluminate and oxynitride glasses", "design": {"Al": 14, "Mg": 0, "Sr": 0, "La": 7, "Y": 0, "Sc": 0, "Ta": 0, "Ti": 0, "nitrogen": 0}, "nominal_atomic_percent": {"Si": 27.29, "Al": 4.84, "La": 2.42, "O": 65.46}, "method": "One small cell of this glass, which a learned potential quenched from the melt. r²SCAN in the DFT code relaxed the atoms without spin, in a cell whose volume the potential had set, and HSE06 was run on the result. A gap lies between a cell's highest filled and lowest empty levels at Γ, so tail and defect states count. The formation energy is from the elements' crystals and O₂ and N₂ molecules, with no correction. The quench is many orders of magnitude faster than any real melt's, and the glass has no hydrogen or pores, so a deposited film may be denser or lighter. This composition may crystallise or unmix when it is really melted.", "check_against_measurements": "None of these values has been checked against measurements.", "atoms_in_the_cell": {"Al": 4, "La": 2, "O": 53, "Si": 22}, "shows_crystalline_order": false, "formation_energy_ev_per_atom": -2.984, "r2scan_gap_ev": 3.175, "hse06_gap_ev": 5.448, "relaxation": {"converged": true, "steps": 7, "energy_change_ev": -0.113, "largest_force_left_ev_per_angstrom": 0.052}, "structure_from_the_learned_potential": {"cubic_cell_side_angstrom": 10.656, "positions_angstrom": {"Al": [[9.09, 1.989, 4.61], [2.396, 1.225, 8.335], [4.03, 5.685, 0.446], [5.521, 3.779, 4.443]], "La": [[9.867, 0.093, 7.359], [3.548, 8.044, 8.964]], "O": [[1.831, 0.711, 6.74], [1.821, 0.596, 1.228], [7.365, 6.977, 8.819], [7.289, 7.827, 4.024], [0.857, 7.313, 8.801], [9.72, 4.98, 2.107], [0.886, 7.041, 6.12], [7.624, 9.177, 7.141], [1.853, 2.81, 5.19], [5.313, 9.114, 8.265], [8.271, 0.442, 9.23], [3.014, 2.806, 8.636], [4.165, 0.617, 2.412], [10.501, 5.085, 7.754], [6.369, 10.311, 3.539], [4.904, 8.154, 3.148], [7.35, 6.561, 6.263], [3.192, 5.609, 9.429], [6.589, 5.171, 4.154], [7.167, 8.859, 10.571], [5.358, 6.775, 10.548], [5.882, 2.318, 3.568], [5.932, 3.225, 6.077], [2.685, 7.265, 4.215], [9.647, 9.022, 9.627], [7.089, 2.568, 8.391], [9.595, 3.598, 4.498], [5.943, 0.673, 6.944], [10.393, 7.025, 0.586], [7.834, 6.439, 0.756], [9.377, 4.869, 10.111], [1.121, 3.969, 9.835], [1.424, 9.014, 10.569], [2.62, 9.119, 2.41], [8.365, 2.403, 0.315], [6.564, 1.021, 1.413], [10.487, 1.015, 5.222], [3.304, 7.639, 6.825], [9.479, 7.606, 7.363], [9.666, 2.695, 8.688], [8.699, 1.57, 2.985], [2.634, 5.217, 5.911], [9.182, 6.104, 4.355], [5.513, 9.066, 5.595], [3.293, 6.69, 1.643], [8.191, 1.642, 6.138], [3.114, 0.0, 9.464], [0.813, 0.701, 9.259], [3.832, 4.088, 3.974], [1.08, 4.883, 3.806], [2.058, 0.482, 3.966], [8.905, 10.564, 1.02], [3.616, 3.963, 0.434]], "Si": [[5.698, 0.953, 2.789], [2.763, 4.012, 9.69], [1.756, 10.62, 10.395], [2.675, 0.057, 2.532], [6.742, 2.091, 6.826], [7.871, 7.544, 7.404], [1.458, 1.27, 5.234], [9.322, 5.784, 0.786], [6.022, 8.834, 4.07], [8.158, 1.291, 1.527], [10.086, 4.887, 3.712], [6.022, 9.719, 6.99], [0.122, 6.656, 7.461], [8.41, 9.845, 10.339], [6.891, 7.244, 10.357], [2.47, 6.827, 5.75], [8.276, 2.123, 9.384], [7.58, 6.328, 4.645], [0.218, 8.046, 10.118], [3.368, 7.743, 2.842], [2.381, 4.243, 4.627], [10.375, 4.139, 9.089]]}}, "structure_relaxed_by_dft": {"cubic_cell_side_angstrom": 10.656, "positions_angstrom": {"Al": [[9.08, 1.996, 4.593], [2.39, 1.246, 8.33], [4.04, 5.673, 0.435], [5.503, 3.775, 4.444]], "La": [[9.885, 0.041, 7.31], [3.579, 8.031, 8.987]], "O": [[1.781, 0.712, 6.741], [1.851, 0.573, 1.215], [7.389, 6.971, 8.817], [7.273, 7.809, 4.019], [0.835, 7.324, 8.793], [9.725, 5.007, 2.126], [0.905, 7.074, 6.129], [7.615, 9.156, 7.111], [1.841, 2.821, 5.197], [5.332, 9.115, 8.268], [8.315, 0.45, 9.188], [3.022, 2.825, 8.604], [4.165, 0.537, 2.448], [10.524, 5.098, 7.759], [6.386, 10.317, 3.593], [4.898, 8.177, 3.121], [7.315, 6.536, 6.254], [3.186, 5.636, 9.427], [6.597, 5.148, 4.133], [7.179, 8.871, 10.543], [5.383, 6.776, 10.546], [5.851, 2.295, 3.584], [5.925, 3.22, 6.081], [2.753, 7.21, 4.253], [9.654, 9.033, 9.619], [7.079, 2.549, 8.38], [9.596, 3.6, 4.487], [5.94, 0.653, 6.914], [10.41, 7.057, 0.602], [7.853, 6.472, 0.767], [9.401, 4.911, 10.13], [1.149, 3.976, 9.84], [1.437, 9.017, 10.541], [2.557, 9.072, 2.45], [8.315, 2.394, 0.298], [6.538, 1.005, 1.429], [10.474, 1.011, 5.218], [3.307, 7.647, 6.867], [9.467, 7.591, 7.322], [9.653, 2.749, 8.705], [8.682, 1.593, 2.965], [2.62, 5.211, 5.974], [9.181, 6.106, 4.387], [5.487, 9.023, 5.601], [3.304, 6.672, 1.643], [8.186, 1.624, 6.123], [3.108, 0.009, 9.439], [0.808, 0.707, 9.258], [3.817, 4.124, 3.996], [1.078, 4.925, 3.85], [2.035, 0.493, 3.961], [8.895, 10.584, 0.998], [3.665, 3.947, 0.399]], "Si": [[5.688, 0.928, 2.818], [2.798, 4.027, 9.672], [1.766, 10.62, 10.378], [2.66, 0.019, 2.543], [6.73, 2.082, 6.814], [7.855, 7.524, 7.378], [1.443, 1.288, 5.227], [9.34, 5.821, 0.81], [6.015, 8.824, 4.076], [8.126, 1.292, 1.525], [10.092, 4.903, 3.735], [6.011, 9.699, 6.973], [0.123, 6.665, 7.45], [8.419, 9.862, 10.314], [6.909, 7.25, 10.349], [2.497, 6.818, 5.794], [8.27, 2.136, 9.369], [7.567, 6.313, 4.634], [0.218, 8.055, 10.11], [3.372, 7.72, 2.855], [2.373, 4.269, 4.664], [10.4, 4.171, 9.107]]}}, "run_times": ["a learned potential's quench at 7 K/ps in LAMMPS, 4 melts to a run, 4 runs (400 to 402 atoms): 3,209 to 4,196 s each on 4 vCPUs (AMD EPYC, Intel Xeon).", "a learned potential's quench of 6 small cells in LAMMPS (81 atoms): 225 s on 4 vCPUs (AMD EPYC).", "r²SCAN relaxation, 6 runs (81 atoms): 45 to 60 s each on 16 vCPUs (AMD EPYC, Intel Xeon).", "r²SCAN single point, 6 runs (81 atoms): 5 to 12 s each on 16 vCPUs (AMD EPYC, Intel Xeon).", "HSE06 single point, 6 runs (81 atoms): 14 to 34 s each on 16 vCPUs (AMD EPYC, Intel Xeon)."]}